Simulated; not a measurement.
{"reaction": "Ga(CH3)3 + BBr3 → Ga(CH3)2Br + BBr2CH3", "what": "Exchange of ligands in the gas: CH3 on Ga changes places with Br on the B of BBr3.", "about": "One reaction of two uncharged molecules in the gas. The first is a precursor for atomic layer or chemical vapour deposition, a fragment of one or the product of its earlier exchanges, and the other a co-reactant, etchant, by-product or radical that it may meet. Such reactions run where doses overlap, and are only analogues of those on a surface. The reaction was listed by rule, so the same pair may react faster in another way, and its molecules may never have been made. Each is taken as a monomer, though some, such as BH3 and many of Al's, dimerise. Formulas show which atoms are joined, and no multiple bonds.", "method": {"program": "PySCF 2.15.1, in Gaussian basis sets with density fitting. Elements beyond Kr have scalar-relativistic core potentials, and lighter ones no relativity.", "search": "The learned potential OrbMol-v2 searched each molecule's shapes, conformers and spins. It sought the path from random guesses with the bonds half made, and by drawing the free molecules together, and followed each saddle down on both sides. Isomers of one complex are taken to interconvert freely.", "structures": "The lowest few forms of each molecule and the lowest path's saddles were relaxed in ωB97X-D3(BJ), in def2-TZVP with def2-SVP on C and H. So were that path's intermediates, and the reactants' complex and the deepest one where the potential binds them by over 34 kJ/mol, in one whole spin. That functional also gave the harmonic vibrations (by finite differences), the dipoles, the Mayer bond orders and the Hirshfeld charges, whose free atoms are spherical, spin-restricted Hartree–Fock ones.", "energies": "Single points on those structures in def2-TZVPD, with no counterpoise correction. ωB97M-V is the main method, and each molecule has the spin that is lowest in it. Open shells are unrestricted, and so is a singlet saddle, pair's complex or molecule with a partly filled d shell, where ωB97X-D3(BJ) finds that lower. Those states were tested for stability only in that functional, from which the others start. The d⁰ molecules of Cr, Ru and Os were tested too, unless a doubt says otherwise, but are taken as open shells only where all four functionals prefer that by 8 kJ/mol or more, since exact exchange favours it. Other singlet molecules are restricted and untested. r²SCAN has no exact exchange, and usually puts barriers too low. Spin–orbit coupling is left out, but for the levels of free O, OH and halogen atoms, which are from separate first-order PBE0 runs in our DFT code.", "CCSD(T)": "On restricted Hartree–Fock orbitals with a frozen core, in def2-TZVPP, plus MP2's change on going to def2-QZVPP. It isn't extrapolated to a complete basis. Transition metals' outer s and p shells, and the d shells of Ga to Br and In to I, are correlated in these valence bases with no counterpoise correction, which overbinds their saddles and complexes (by up to 26 kJ/mol, or 39%, in a few tests in MP2).", "thermal_terms": "Ideal gases at 1 bar, of rigid rotors with unscaled harmonic vibrations, each in one conformer. The entropy of modes under about 100 cm⁻¹ is damped by Grimme's formula. All the methods share these terms.", "rates": "Transition-state theory from the free reactants over each saddle, with Eckart's tunnelling. That is in series with their meeting, as hard spheres 5 Å across, and with the products' parting, by detailed balance with such a meeting (or for a single product, with its falling apart at kT/h). They're forward rates, in the limit of high pressure, with any complex in a steady state. An error of 10 kJ/mol changes one eightfold at 300 °C. The shared entropies' error can be tenfold too, and isn't in the spread."}, "known_errors": ["Against measurements on small molecules, ωB97M-V missed three of our five marks. Its reaction enthalpies are off by 7 kJ/mol on average (8%) in 27 cases with no transition metal, which passed, and by 20 (24%) in 14 with one, which missed. Its 16 rates of abstraction are off threefold on average, which passed. Its 12 other rates are off twentyfold, and their changes between like cases by 106%, which missed. The worst are its only two of transition metals: Ti(NMe2)4 with NH3 is ten million times too slow, for no known reason, and Fe(CO)4 with H2, which changes spin, 20,000 times too fast. Its 20 activation energies are off by 7 kJ/mol (42%), which missed. In that order CCSD(T), which lacks that Ti case, is off by 6%, 16%, elevenfold, eightfold and 21%. Four more cases have no calculated rate. Nearly all the rates are of silanes and germanes, and none is of Mo, W, Ru, Rh or Ir, nor of an exchange between centres, a silylation, an addition to an oxo or a transfer of O.", "In 47 random cases with a rate, most of them small, a separate search from other random starts gave one over ten times higher in 1 (2%), by 300,000 times, and over ten times lower in 2.", "DFT refines only the potential's lowest saddle for a stage, unless that fails. "], "molecules": {"Ga(CH3)3": {"spin": "singlet", "reacting_bonds": ["Ga–C 1.97 Å, order 1.03"], "charges_e": ["Ga +0.52"], "dipole_D": 0.0, "symmetry_number": 6}, "BBr3": {"spin": "singlet", "reacting_bonds": ["B–Br 1.89 Å, order 1.38"], "charges_e": ["B +0.09"], "dipole_D": 0.0, "symmetry_number": 6}, "Ga(CH3)2Br": {"spin": "singlet", "reacting_bonds": ["Ga–Br 2.31 Å, order 1.02"], "charges_e": ["Ga +0.50"], "dipole_D": 2.99, "symmetry_number": 2}, "BBr2CH3": {"spin": "singlet", "reacting_bonds": ["B–C 1.55 Å, order 1.23"], "charges_e": ["B +0.14"], "dipole_D": 1.53, "symmetry_number": 2}}, "reaction_enthalpy_at_298_K_kJ_mol": {"ωB97M-V": -113.2, "PW6B95-D3(BJ)": -113.0, "PBE0-D3(BJ)": -113.3, "r²SCAN-D4": -113.2, "CCSD(T)": -107.3, "range": "6.0 kJ/mol, 5% of their mean size", "signs": "agree"}, "of_which_zero_point_kJ_mol": 5.3, "reaction_entropy_at_298_K_J_mol_K": 11.7, "ωB97M-V_reaction_free_energy_at_1_bar_kJ_mol": {"100 °C": -117.5, "200 °C": -118.6, "300 °C": -119.6, "400 °C": -120.6}, "paths": [{"whole_spin": "singlet", "tries": 128, "path": "The lowest found. A lower one may exist.", "stages": [{"imaginary_mode_cm-1": "305i", "enthalpy_over_the_free_reactants_at_298_K_kJ_mol": {"ωB97M-V": 17.0, "PW6B95-D3(BJ)": 16.6, "PBE0-D3(BJ)": 13.8, "r²SCAN-D4": 15.0, "range": "3.2 kJ/mol, 21% of their mean size", "signs": "agree"}, "of_which_zero_point_kJ_mol": 5.8, "entropy_at_298_K_J_mol_K": -179.0, "parting": ["Ga–C 2.04 Å, order 0.82", "B–Br 1.96 Å, order 1.13"], "forming": ["Ga–Br 2.69 Å, order 0.24", "B–C 2.45 Å, order 0.27"], "charge_on_the_first_reactants_atoms_e": -0.05, "structure_Å": "Ga 0.00 0.00 0.00; C -1.25 0.18 1.59; H -1.30 -0.41 2.51; H -2.26 0.51 1.31; H -0.68 1.09 1.89; C 1.84 -0.60 0.36; H 2.01 -1.61 -0.04; H 2.56 0.08 -0.12; H 2.05 -0.63 1.44; C -0.57 1.23 -1.42; H -0.08 1.00 -2.38; H -0.31 2.26 -1.16; H -1.66 1.19 -1.58; Br -1.14 -2.22 -1.00; B -1.51 -2.16 0.93; Br -0.21 -3.01 2.06; Br -3.35 -2.20 1.42"}], "lowest_complexes_found": [{"what": "the products' complex", "enthalpy_over_the_free_reactants_at_298_K_kJ_mol": {"ωB97M-V": -149.7, "PW6B95-D3(BJ)": -148.8, "PBE0-D3(BJ)": -156.3, "r²SCAN-D4": -149.4, "range": "7.5 kJ/mol, 5% of their mean size", "signs": "agree"}, "entropy_at_298_K_J_mol_K": -175.2, "parting": ["Ga–C 4.02 Å, order 0.00", "B–Br 2.12 Å, order 0.82"], "forming": ["Ga–Br 2.52 Å, order 0.50", "B–C 1.57 Å, order 1.28"], "other_bonds_between_the_two": ["Ga–Br 2.52 Å, order 0.50"], "charge_on_the_first_reactants_atoms_e": 0.09}]}], "rates": {"°C": [100, 200, 300, 400], "log10_rate_constant_cm3_per_molecule_and_s": {"ωB97M-V": [-18.1, -17.4, -16.9, -16.6], "PW6B95-D3(BJ)": [-18.1, -17.4, -16.9, -16.5], "PBE0-D3(BJ)": [-17.7, -17.1, -16.7, -16.3], "r²SCAN-D4": [-17.9, -17.2, -16.8, -16.4], "range": [0.4, 0.3, 0.2, 0.3]}, "ωB97M-V_log10_chance_per_collision": [-8.5, -7.9, -7.4, -7.1], "ωB97M-V_limited_at_300_°C_by": "a saddle", "ωB97M-V_tunnelling_factor_at_the_highest_saddle": [1.1, 1.0, 1.0, 1.0]}, "run_times": ["search over shapes, conformers and spins, with the learned potential OrbMol-v2, 4 runs (4 to 13 atoms): 14 to 19 s each on 4 vCPUs (AMD EPYC, Intel Xeon).", "ωB97X-D3(BJ) relaxations and vibrations, and single points in four functionals, in PySCF (13 atoms): 341 s on 4 vCPUs (Intel Xeon).", "ωB97X-D3(BJ) relaxations and vibrations, and single points in four functionals, in PySCF, 3 runs (4 to 10 atoms): 130 to 171 s each on 8 vCPUs (AMD EPYC).", "search for a reaction's path, with the learned potential OrbMol-v2, 2 runs (17 atoms): 236 to 239 s each on 16 vCPUs (Intel Xeon).", "ωB97X-D3(BJ) saddle search and vibrations, and single points in four functionals, in PySCF (17 atoms): 1,766 s on 16 vCPUs (Intel Xeon).", "ωB97X-D3(BJ) relaxation of a complex, its vibrations, and single points in four functionals, in PySCF (17 atoms): 1,317 s on 16 vCPUs (AMD EPYC).", "CCSD(T) in a triple-zeta basis, and MP2 in that and a quadruple-zeta one, in PySCF, 3 runs (4 to 13 atoms): 186 to 567 s each on 8 vCPUs (AMD EPYC, Intel Xeon).", "CCSD(T) in a triple-zeta basis, and MP2 in that and a quadruple-zeta one, in PySCF (10 atoms): 255 s on 16 vCPUs (AMD EPYC)."]}